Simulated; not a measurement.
{"series": "Adsorption of aniline on bare Al₂O₃", "what_changes": "its form and face", "about": "These values are gathered from the members' own records, and the series may have further members that aren't given here. A pair of members is compared in the methods that have both. The methods disagree on it if two put it in opposite orders, each by more than any stated margin, and it's otherwise too close to tell if one is within that margin. Signs are counted likewise. A percentage is null where the mean size is within the margin. Agreement between methods doesn't show that they're right.", "quantities": [{"quantity": "adsorption energy, in eV", "methods_and_checks": ["Plane-wave PAW DFT, with one adsorbate in a periodic slab's cell. A learned potential proposed the poses, r²SCAN+rVV10 relaxed the best, and the other functionals took its lowest structure, which they relaxed again on metals and left as it was elsewhere, so another form may be lower in them. Each value is for the lowest structure found in which the adsorbate stays whole, counted from the clean slab and the free adsorbate, and is negative for binding. A member that reacted in every start, or in effect in its lowest structure, is missing. Reactions weren't searched for and no barrier was calculated, so a member with no remark on a lower product may be only metastable too. Members can also differ in their cell, as each one's coverage shows, and unlike surfaces in their slab's thickness and in how fully they're ended."], "members": [{"member": "bare α-Al₂O₃(0001)", "note": "0.7 per nm²; N bonded to the surface's Al at 2.03 Å", "r²SCAN+rVV10": -2.25, "rev-vdW-DF2": -1.99, "RPBE-D3": -1.97, "HSE06-D3": -2.39, "ωB97M-V": -2.32}, {"member": "bare α-Al₂O₃(1-102)", "note": "0.8 per nm²; N bonded to the surface's Al at 2.06 Å, hydrogen-bonded", "r²SCAN+rVV10": -1.97, "rev-vdW-DF2": -1.77, "RPBE-D3": -1.77, "HSE06-D3": -2.09, "ωB97M-V": -2.08}, {"member": "bare amorphous Al₂O₃", "note": "0.9 per nm²; N bonded to the surface's Al at 2.03 Å; its class is unchecked against measurements. ", "r²SCAN+rVV10": -1.8, "rev-vdW-DF2": -1.62, "RPBE-D3": -1.61, "HSE06-D3": -1.87, "ωB97M-V": -1.88}], "agreement": {"margin": 0.05, "all methods": {"on_each_member's_sign": {"agree": 3, "disagree": 0}, "on_each_pair's_order": {"agree": 3, "disagree": 0}}, "rev-vdW-DF2 against r²SCAN+rVV10": {"on_each_member's_sign": {"agree": 3, "disagree": 0}, "on_each_pair's_order": {"agree": 3, "disagree": 0}, "mean_difference": 0.213, "mean_absolute_difference_as_percent_of_the_mean_size": 10.6, "mean_absolute_difference_in_changes_between_members_as_percent_of_their_mean_size": 17.8}, "RPBE-D3 against r²SCAN+rVV10": {"on_each_member's_sign": {"agree": 3, "disagree": 0}, "on_each_pair's_order": {"agree": 3, "disagree": 0}, "mean_difference": 0.223, "mean_absolute_difference_as_percent_of_the_mean_size": 11.1, "mean_absolute_difference_in_changes_between_members_as_percent_of_their_mean_size": 20.0}, "HSE06-D3 against r²SCAN+rVV10": {"on_each_member's_sign": {"agree": 3, "disagree": 0}, "on_each_pair's_order": {"agree": 3, "disagree": 0}, "mean_difference": -0.11, "mean_absolute_difference_as_percent_of_the_mean_size": 5.5, "mean_absolute_difference_in_changes_between_members_as_percent_of_their_mean_size": 15.6}, "ωB97M-V against r²SCAN+rVV10": {"on_each_member's_sign": {"agree": 3, "disagree": 0}, "on_each_pair's_order": {"agree": 3, "disagree": 0}, "mean_difference": -0.0867, "mean_absolute_difference_as_percent_of_the_mean_size": 4.3, "mean_absolute_difference_in_changes_between_members_as_percent_of_their_mean_size": 8.9}}}]}